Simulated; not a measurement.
{"material": "R3m NiS(11-20) on I-42d MgGeAs₂(110)", "family": "metals on semiconductors and insulators", "design": {"substrate": "MgGeAs2", "film": "NiS", "fit": 1}, "method": "One abrupt interface between two stoichiometric slabs in vacuum, at 0 K, with the film strained to the substrate. Indices are on the axes of each space group's standard setting. Each crystal was relaxed beforehand in r²SCAN+rVV10 in VASP. The learned potential PET-MAD ranked its faces and endings, and with D3 chose the arrangement, and but for magnetic metals and some other magnets set the film's thinning and inner displacements and each slab's far face, which DFT holds as they are. r²SCAN+rVV10 in our DFT code (PAW, 480 eV, dipole correction) relaxed up to 6 Å on each side of the interface, and the same atoms of each slab alone, for up to three pairs of endings. The values are those of the pair whose joined cell has the lowest energy in that DFT, once their unlike far faces are allowed for. The joined cells have the same atoms, and what one far face costs more than another is taken from single points of the same method, on slabs as wide as one repeat of the ending, which have those far faces, as the potential relaxed them, under the same top. Band edges are those of the unstrained bulk crystals in HSE06, plus any spin–orbit shift, lined up by the atoms' potentials in each slab's middle, and followed to the interface along any field there. The spin–orbit shifts of MgGeAs₂ are from r²SCAN in VASP.", "check_against_measurements": {"summary": "The barriers were compared with published measurements on 249 pairs, whatever face was measured and with a pair's two barriers related by its measured gap, and were 0.45 eV off for electrons and 0.53 for holes (root mean square), with the largest misses on wide gaps. Their differences between two substrates under one metal beat predicting none, though for electrons only narrowly without the gaps of over 5 eV, but those between two metals on one substrate didn't: they were 0.44 eV off against 0.38, though 70% of those measured at 0.2 eV or more had the right sign. The works were compared with those of 62 pairs, mostly from liquid drops on ceramics or glass and then raised by 28% (the median by which the solid metals' calculated surface energies exceed their liquids' measured surface tensions), and were 0.76 J/m² too high on average, most of all on nitrides, SiC and diamond, and their differences were worse than predicting none (1.04 against 0.54 J/m²). The dipole is unchecked. Where two metals' barriers were calculated to differ by 0.65 eV or more, the measured difference was typically a third of that, so a ranking of metals is the calculation's, and may not hold in real contacts. The 25 electron barriers that were calculated at 0.6 eV or less, with 1.5 eV or more for holes, were 0.5 eV too low on average. About a fifth of the library was added after this comparison: most of its magnets, ordered alloys and semimetals, every crystal of over 24 atoms, and those with Pr, Nd or a noble gas. Eleven electron barriers with those metals, seven of them Cr's, were then 0.77 eV off, or 0.43 without Cr on BN, which was 2.2 eV too low. Three more were stopped unfinished.", "properties": {"electron barrier": {"bar": "missed, with an error in a change of substrate of 0.63 eV, against a bar of 0.40 and 1.31 for predicting no change", "least_change_taken_as_resolved": "0.65 eV"}, "hole barrier": {"bar": "missed, with an error in a change of substrate of 0.80 eV, against a bar of 0.40 and 1.71 for predicting no change", "least_change_taken_as_resolved": "0.8 eV"}}, "failed": {"a barrier's change between two metals on one substrate": "an error of 0.44 eV, against a bar of 0.40 and 0.38 for predicting no change", "work of separation": "an error in a change of 1.04 J/m², against a bar of 0.45 and 0.54 for predicting no change"}}, "known_limit": "Against measurements of liquid metals on crystals with a gap, this method's works of separation did worse than predicting no change. They are those of ideal, clean faces, and can be many times the measured ones, above all on diamond, SiC and nitrides. Our DFT code often warns that a k-mesh, which is shifted off Γ, lacks the crystal's symmetry. For 107 bulk crystals with that warning, the HSE06 gaps were within 0.1 eV of VASP's. Its effect on the slabs is untested.", "warnings": ["Nothing tests how far the two crystals would react in time, or whether this interface could be grown. Other faces, endings or oxygen contents can give very different values."], "caution": "Some of these results are doubtful; see the notes after them.", "substrate": {"formula": "MgGeAs2", "space_group": "I-42d", "lattice_lengths_A": [5.944, 5.944, 11.071], "face": "(110)", "cells_in_the_ending": 1, "outer_planes_before_relaxing": "MgGeAs₂, MgGeAs₂ at 2.2 Å", "on_the_relaxed_bare_face": "each element's outermost atom lies at a depth of 0.0 Å for As, 0.8 Å for Mg and 0.9 Å for Ge", "hse06_gap_eV": 1.51, "r2scan_rvv10_gap_without_spin_orbit_coupling_eV": 1.25, "spin_orbit_coupling_included": true, "bare_ionisation_energy_eV": 5.34, "bare_electron_affinity_eV": 3.83}, "film": {"formula": "NiS", "space_group": "R3m", "lattice_lengths_A": [9.471, 9.471, 3.118], "face": "(11-20)", "cells_in_the_ending": 1, "outer_planes_before_relaxing": "S, Ni at 0.3 Å, NiS at 1.6 Å, Ni at 2.8 Å", "on_the_relaxed_bare_face": "each element's outermost atom lies at a depth of 0.0 Å for S and 0.6 Å for Ni", "note": "The lattice lengths are the unstrained crystal's, and the bare levels the strained film's.", "bare_work_function_eV": 5.63}, "fit": "8 cells of NiS(11-20) on 3 of MgGeAs₂(110), in 139.6 Å² and 276 atoms; the film is strained by +1.2% and +1.1% in the plane and −0.7% along its normal", "values": {"electron_barrier_eV": 0.92, "hole_barrier_eV": 0.59, "work_of_separation_J_per_m2": 1.27, "shortest_distance_across_A": 2.34, "interface_dipole_eV": 0.88}, "standard_errors": {}, "definitions": {"electron_barrier_eV": "The substrate's conduction edge less the Fermi level.", "hole_barrier_eV": "The Fermi level less the substrate's valence edge.", "work_of_separation_J_per_m2": "The energy to part the interface into two relaxed slabs, with the film still strained.", "shortest_distance_across_A": "The shortest distance between an atom of the substrate and one of the film.", "interface_dipole_eV": "How far joining raises the film's levels against the substrate's, from where a common vacuum level puts them."}, "search": ["the learned potential PET-MAD, with D3's dispersion, relaxed 48 placings of 3 pairs of endings, and has a work of separation of 1.23 J/m² for this one", "MgGeAs₂ ends, before relaxing and in one cell of its face, in MgGeAs₂, MgGeAs₂ at 2.2 Å", "NiS ends, before relaxing and in one cell of its face, in S, Ni at 0.3 Å, NiS at 1.6 Å, Ni at 2.8 Å"], "other_endings": ["in the same DFT with NiS ending in NiS, Ni at 1.2 Å, S at 1.6 Å, which ranks 0.16 J/m² behind: electron barrier 1.01 eV, hole barrier 0.50 eV, dipole +0.55 eV and work of separation 1.05 J/m², with a bare work function of 5.39 eV for NiS and Ni–As nearest across (its joined cell's furthest atom, of Ge, moved 0.53 Å)", "in the same DFT with NiS ending in Ni, S at 0.3 Å, S at 1.9 Å, Ni at 2.2 Å, which ranks 0.17 J/m² behind: electron barrier 0.93 eV, hole barrier 0.58 eV, dipole +0.92 eV and work of separation 1.22 J/m², with a bare work function of 5.68 eV for NiS and Ni–As nearest across (its joined cell's furthest atom, of Ni, moved 0.74 Å; less sure, for a rearranged bare slab)"], "bonding": "shortest distance across 2.34 Å (Ni–As, the film's atom first); contacts within 1.17 times their covalent radii and 0.7 Å of both atoms' shortest: Ni–As 5.7 per nm² at 2.34–2.83 Å, S–Ge 2.1 per nm² at 2.35–2.45 Å, S–Mg 2.1 per nm² at 2.44–2.48 Å", "structure": {"cell_A": [[6.95, 0.0, 0.0], [1.351, 20.085, 0.0], [0.0, 0.0, 50.4]], "symbols": "As Mg Ge As As Mg Ge As As Mg Ge As As Mg Ge As As Mg Ge As As Mg Ge As As Mg Ge As As Mg Ge As As Mg Ge As As Mg Ge As As Mg Ge As As Mg Ge As As Mg Ge As As Mg Ge As As Mg Ge As As Mg Ge As As Mg Ge As As Mg Ge As As Mg Ge As As Mg Ge As As Mg Ge As As Mg Ge As As Mg Ge As As Mg Ge As As Mg Ge As As Mg Ge As As Mg Ge As As Mg Ge As As Mg Ge As As Mg Ge As As Mg Ge As As Mg Ge As As Mg Ge As S Ni Ni S Ni S S Ni Ni S Ni S S Ni Ni S Ni S S Ni Ni S Ni S S Ni Ni S Ni S S Ni Ni S Ni S S Ni Ni S Ni S S Ni Ni S Ni S S Ni Ni S Ni S S Ni Ni S Ni S S Ni Ni S Ni S S Ni Ni S Ni S S Ni Ni S Ni S S Ni Ni S Ni S S Ni Ni S Ni S S Ni Ni S Ni S S Ni Ni S Ni S S Ni Ni S Ni S S Ni Ni S Ni S S Ni Ni S Ni S S Ni Ni S Ni S S Ni Ni S Ni S S Ni Ni S Ni S S Ni Ni S Ni S", "substrate_atoms": 132, "positions_from_the_learned_potential_A": [[2.47, 0.64, 7.21], [2.82, 3.09, 7.98], [5.57, 6.54, 8.08], [5.22, 4.19, 7.58], [5.89, 0.88, 9.59], [1.56, 6.7, 9.61], [6.04, 3.31, 9.7], [1.39, 4.11, 9.87], [4.88, 4.09, 11.72], [5.07, 6.69, 11.84], [2.56, 3.35, 11.85], [2.45, 0.91, 11.91], [1.5, 4.27, 13.83], [6.02, 3.35, 13.94], [1.61, 6.7, 13.94], [5.79, 0.75, 14.04], [2.31, 0.75, 15.93], [2.54, 3.35, 16.04], [5.08, 6.7, 16.04], [4.98, 4.27, 16.14], [5.91, 0.92, 18.04], [1.61, 6.7, 18.14], [6.02, 3.35, 18.14], [1.38, 4.1, 18.24], [4.85, 4.1, 20.14], [5.08, 6.7, 20.24], [2.54, 3.35, 20.24], [2.44, 0.92, 20.35], [1.5, 4.27, 22.24], [6.02, 3.35, 22.34], [1.61, 6.7, 22.34], [5.79, 0.75, 22.45], [2.33, 0.75, 24.35], [2.55, 3.34, 24.44], [5.08, 6.66, 24.43], [5.0, 4.23, 24.59], [6.04, 0.9, 26.53], [1.56, 6.73, 26.52], [6.06, 3.35, 26.63], [1.4, 4.15, 26.63], [4.93, 4.32, 28.6], [0.26, 0.04, 28.74], [2.62, 3.34, 28.55], [2.76, 0.96, 28.83], [0.6, 7.33, 7.21], [0.95, 9.78, 7.98], [3.71, 13.23, 8.08], [3.35, 10.88, 7.58], [4.02, 7.57, 9.59], [6.64, 13.4, 9.61], [4.17, 10.01, 9.7], [6.47, 10.81, 9.87], [3.02, 10.78, 11.72], [3.21, 13.38, 11.84], [0.7, 10.05, 11.85], [0.58, 7.61, 11.91], [6.59, 10.96, 13.83], [4.15, 10.04, 13.94], [6.69, 13.39, 13.94], [3.92, 7.45, 14.04], [7.39, 7.45, 15.93], [0.68, 10.04, 16.04], [3.22, 13.39, 16.04], [3.11, 10.96, 16.14], [4.04, 7.61, 18.04], [6.69, 13.39, 18.14], [4.15, 10.04, 18.14], [6.46, 10.8, 18.24], [2.99, 10.8, 20.14], [3.22, 13.39, 20.24], [0.68, 10.04, 20.24], [0.57, 7.61, 20.35], [6.59, 10.96, 22.24], [4.15, 10.04, 22.34], [6.69, 13.39, 22.34], [3.92, 7.45, 22.45], [7.37, 7.45, 24.31], [0.68, 10.04, 24.44], [3.23, 13.39, 24.43], [3.11, 10.97, 24.57], [3.98, 7.63, 26.36], [6.74, 13.37, 26.49], [4.15, 10.02, 26.56], [6.45, 10.8, 26.63], [3.05, 10.64, 28.7], [4.98, 6.95, 28.61], [0.7, 9.98, 28.56], [7.46, 7.56, 28.69], [5.69, 14.02, 7.21], [6.03, 16.48, 7.98], [1.84, 19.93, 8.08], [1.49, 17.58, 7.58], [2.16, 14.27, 9.59], [3.42, 0.01, 9.61], [2.31, 16.7, 9.7], [4.61, 17.5, 9.87], [8.1, 17.48, 11.72], [8.29, 20.08, 11.84], [5.78, 16.74, 11.85], [5.67, 14.3, 11.91], [4.72, 17.66, 13.83], [2.28, 16.74, 13.94], [4.83, 20.08, 13.94], [2.05, 14.14, 14.04], [5.53, 14.14, 15.93], [5.76, 16.74, 16.04], [1.35, 20.08, 16.04], [1.24, 17.66, 16.14], [2.18, 14.31, 18.04], [4.83, 20.08, 18.14], [2.28, 16.74, 18.14], [4.59, 17.49, 18.24], [8.07, 17.49, 20.14], [1.35, 20.08, 20.24], [5.76, 16.74, 20.24], [5.65, 14.31, 20.35], [4.72, 17.66, 22.24], [2.28, 16.74, 22.34], [4.83, 20.08, 22.34], [2.05, 14.14, 22.45], [5.54, 14.16, 24.33], [5.71, 16.76, 24.46], [1.36, 20.08, 24.46], [1.2, 17.64, 24.58], [2.23, 14.26, 26.46], [3.58, 0.06, 26.55], [2.18, 16.7, 26.62], [4.45, 17.58, 26.6], [7.93, 17.49, 28.66], [3.36, 13.29, 28.6], [5.6, 16.57, 28.44], [5.76, 14.23, 28.7], [4.75, 0.03, 43.19], [2.16, 17.19, 42.5], [5.99, 0.33, 41.37], [2.15, 19.17, 41.67], [1.77, 16.46, 40.05], [6.02, 19.37, 39.84], [2.48, 19.32, 38.28], [7.11, 19.0, 37.94], [1.9, 17.69, 36.7], [5.3, 18.48, 36.7], [7.11, 18.99, 35.46], [2.48, 19.31, 35.12], [5.96, 19.32, 33.6], [1.78, 16.5, 33.2], [5.94, 0.12, 32.04], [1.92, 18.58, 31.85], [1.8, 16.56, 30.69], [6.02, 19.2, 30.52], [4.19, 17.61, 43.19], [7.2, 14.68, 42.5], [5.43, 17.9, 41.37], [7.19, 16.66, 41.67], [6.82, 13.95, 40.05], [4.12, 16.86, 39.84], [7.52, 16.81, 38.28], [5.21, 16.49, 37.94], [6.95, 15.18, 36.7], [3.39, 15.96, 36.7], [5.21, 16.48, 35.46], [7.54, 16.81, 35.1], [4.06, 16.76, 33.54], [6.76, 13.96, 33.22], [5.39, 17.67, 32.02], [6.94, 16.05, 31.96], [6.81, 14.07, 30.77], [4.03, 17.02, 30.28], [2.28, 15.1, 43.19], [5.3, 12.17, 42.5], [3.53, 15.39, 41.37], [5.29, 14.15, 41.67], [4.91, 11.44, 40.05], [2.21, 14.35, 39.84], [5.62, 14.3, 38.28], [3.3, 13.97, 37.94], [5.04, 12.67, 36.7], [1.49, 13.45, 36.7], [3.3, 13.97, 35.46], [5.62, 14.3, 35.11], [2.11, 14.31, 33.57], [4.92, 11.48, 33.3], [3.43, 15.12, 31.99], [5.0, 13.5, 31.86], [4.86, 11.4, 30.83], [2.04, 14.28, 30.41], [7.33, 12.59, 43.19], [3.39, 9.66, 42.5], [1.62, 12.88, 41.37], [3.38, 11.64, 41.67], [3.0, 8.93, 40.05], [7.25, 11.84, 39.84], [3.71, 11.79, 38.28], [1.39, 11.46, 37.94], [3.13, 10.16, 36.7], [6.53, 10.94, 36.7], [1.39, 11.46, 35.46], [3.72, 11.79, 35.14], [7.2, 11.78, 33.56], [2.97, 8.96, 33.26], [1.55, 12.67, 32.0], [3.09, 11.04, 32.08], [3.09, 9.17, 30.78], [7.05, 11.55, 30.34], [5.42, 10.08, 43.19], [1.48, 7.15, 42.5], [6.66, 10.37, 41.37], [1.47, 9.13, 41.67], [1.1, 6.42, 40.05], [5.35, 9.33, 39.84], [1.8, 9.28, 38.28], [6.44, 8.95, 37.94], [1.23, 7.65, 36.7], [4.63, 8.43, 36.7], [6.44, 8.95, 35.46], [1.8, 9.27, 35.13], [5.28, 9.27, 33.61], [1.05, 6.43, 33.2], [6.6, 10.1, 32.05], [1.22, 8.53, 31.95], [1.13, 6.61, 30.74], [5.26, 9.18, 30.51], [3.51, 7.57, 43.19], [6.53, 4.64, 42.5], [4.76, 7.86, 41.37], [6.52, 6.62, 41.67], [6.14, 3.91, 40.05], [3.44, 6.82, 39.84], [6.85, 6.77, 38.28], [4.53, 6.44, 37.94], [6.27, 5.14, 36.7], [2.72, 5.92, 36.7], [4.53, 6.44, 35.46], [6.85, 6.76, 35.11], [3.34, 6.76, 33.58], [6.09, 3.96, 33.17], [4.67, 7.63, 32.03], [6.22, 5.98, 31.87], [6.07, 3.9, 30.65], [3.3, 6.85, 30.4], [1.61, 5.06, 43.19], [4.62, 2.13, 42.5], [2.85, 5.35, 41.37], [4.61, 4.11, 41.67], [4.23, 1.4, 40.05], [1.54, 4.31, 39.84], [4.94, 4.26, 38.28], [2.63, 3.93, 37.94], [4.36, 2.63, 36.7], [0.81, 3.41, 36.7], [2.63, 3.93, 35.46], [4.94, 4.27, 35.1], [1.45, 4.25, 33.54], [4.21, 1.46, 33.27], [2.77, 5.14, 31.97], [4.28, 3.47, 31.91], [4.11, 1.29, 30.79], [1.37, 4.22, 30.38], [6.65, 2.54, 43.19], [4.07, 19.7, 42.5], [0.95, 2.84, 41.37], [2.7, 1.6, 41.67], [3.68, 18.97, 40.05], [6.58, 1.8, 39.84], [3.04, 1.75, 38.28], [0.72, 1.42, 37.94], [2.46, 0.12, 36.7], [5.86, 0.9, 36.7], [0.72, 1.42, 35.46], [3.04, 1.75, 35.14], [6.49, 1.76, 33.58], [3.63, 18.96, 33.26], [0.82, 2.59, 31.96], [2.38, 0.96, 32.13], [3.81, 19.22, 30.79], [6.31, 1.66, 30.38]], "relaxed_positions_A": [[2.47, 0.64, 7.21], [2.82, 3.09, 7.98], [5.57, 6.54, 8.08], [5.22, 4.19, 7.58], [5.89, 0.88, 9.59], [1.56, 6.7, 9.61], [6.04, 3.31, 9.7], [1.39, 4.11, 9.87], [4.88, 4.09, 11.72], [5.07, 6.69, 11.84], [2.56, 3.35, 11.85], [2.45, 0.91, 11.91], [1.5, 4.27, 13.83], [6.02, 3.35, 13.94], [1.61, 6.7, 13.94], [5.79, 0.75, 14.04], [2.31, 0.75, 15.93], [2.54, 3.35, 16.04], [5.08, 6.7, 16.04], [4.98, 4.27, 16.14], [5.91, 0.92, 18.04], [1.61, 6.7, 18.14], [6.02, 3.35, 18.14], [1.38, 4.1, 18.24], [4.85, 4.1, 20.14], [5.08, 6.7, 20.24], [2.54, 3.35, 20.24], [2.44, 0.92, 20.35], [1.5, 4.27, 22.24], [6.02, 3.35, 22.34], [1.61, 6.7, 22.34], [5.79, 0.75, 22.45], [2.33, 0.74, 24.34], [2.56, 3.34, 24.43], [5.09, 6.67, 24.42], [5.01, 4.23, 24.59], [6.03, 0.89, 26.51], [1.6, 6.71, 26.5], [6.06, 3.34, 26.62], [1.42, 4.12, 26.64], [4.92, 4.29, 28.57], [0.22, 0.01, 28.73], [2.6, 3.3, 28.59], [2.74, 0.91, 28.85], [0.6, 7.33, 7.21], [0.95, 9.78, 7.98], [3.71, 13.23, 8.08], [3.35, 10.88, 7.58], [4.02, 7.57, 9.59], [6.64, 13.4, 9.61], [4.17, 10.01, 9.7], [6.47, 10.81, 9.87], [3.02, 10.78, 11.72], [3.21, 13.38, 11.84], [0.7, 10.05, 11.85], [0.58, 7.61, 11.91], [6.59, 10.96, 13.83], [4.15, 10.04, 13.94], [6.69, 13.39, 13.94], [3.92, 7.45, 14.04], [7.39, 7.45, 15.93], [0.68, 10.04, 16.04], [3.22, 13.39, 16.04], [3.11, 10.96, 16.14], [4.04, 7.61, 18.04], [6.69, 13.39, 18.14], [4.15, 10.04, 18.14], [6.46, 10.8, 18.24], [2.99, 10.8, 20.14], [3.22, 13.39, 20.24], [0.68, 10.04, 20.24], [0.57, 7.61, 20.35], [6.59, 10.96, 22.24], [4.15, 10.04, 22.34], [6.69, 13.39, 22.34], [3.92, 7.45, 22.45], [7.39, 7.45, 24.31], [0.71, 10.03, 24.43], [3.24, 13.39, 24.42], [3.14, 10.97, 24.6], [4.01, 7.62, 26.36], [6.74, 13.36, 26.47], [4.21, 10.02, 26.58], [6.51, 10.78, 26.63], [3.08, 10.65, 28.7], [5.0, 6.92, 28.62], [0.73, 9.95, 28.6], [7.49, 7.54, 28.67], [5.69, 14.02, 7.21], [6.03, 16.48, 7.98], [1.84, 19.93, 8.08], [1.49, 17.58, 7.58], [2.16, 14.27, 9.59], [3.42, 0.01, 9.61], [2.31, 16.7, 9.7], [4.61, 17.5, 9.87], [8.1, 17.48, 11.72], [8.29, 20.08, 11.84], [5.78, 16.74, 11.85], [5.67, 14.3, 11.91], [4.72, 17.66, 13.83], [2.28, 16.74, 13.94], [4.83, 20.08, 13.94], [2.05, 14.14, 14.04], [5.53, 14.14, 15.93], [5.76, 16.74, 16.04], [1.35, 20.08, 16.04], [1.24, 17.66, 16.14], [2.18, 14.31, 18.04], [4.83, 20.08, 18.14], [2.28, 16.74, 18.14], [4.59, 17.49, 18.24], [8.07, 17.49, 20.14], [1.35, 20.08, 20.24], [5.76, 16.74, 20.24], [5.65, 14.31, 20.35], [4.72, 17.66, 22.24], [2.28, 16.74, 22.34], [4.83, 20.08, 22.34], [2.05, 14.14, 22.45], [5.53, 14.16, 24.32], [5.69, 16.76, 24.47], [1.36, 20.08, 24.45], [1.19, 17.64, 24.57], [2.21, 14.25, 26.42], [3.57, 0.04, 26.55], [2.16, 16.69, 26.6], [4.43, 17.56, 26.62], [7.91, 17.47, 28.63], [3.35, 13.32, 28.57], [5.58, 16.54, 28.45], [5.77, 14.21, 28.67], [4.72, 0.05, 43.18], [2.14, 17.21, 42.49], [5.97, 0.35, 41.36], [2.12, 19.19, 41.66], [1.75, 16.48, 40.05], [6.0, 19.39, 39.83], [2.46, 19.34, 38.27], [7.09, 19.01, 37.93], [1.88, 17.71, 36.69], [5.28, 18.49, 36.69], [7.09, 19.01, 35.45], [2.45, 19.33, 35.11], [5.94, 19.35, 33.61], [1.76, 16.54, 33.19], [5.92, 0.13, 32.06], [1.89, 18.61, 31.85], [1.78, 16.57, 30.67], [6.01, 19.23, 30.53], [4.17, 17.63, 43.18], [7.18, 14.7, 42.49], [5.41, 17.92, 41.36], [7.17, 16.68, 41.66], [6.79, 13.97, 40.05], [4.09, 16.88, 39.83], [7.5, 16.83, 38.27], [5.18, 16.5, 37.93], [6.92, 15.2, 36.69], [3.37, 15.98, 36.69], [5.18, 16.5, 35.45], [7.52, 16.83, 35.09], [4.04, 16.8, 33.55], [6.75, 13.99, 33.2], [5.37, 17.69, 32.02], [6.92, 16.08, 31.95], [6.81, 14.09, 30.76], [4.04, 16.98, 30.3], [2.26, 15.12, 43.18], [5.27, 12.19, 42.49], [3.5, 15.41, 41.36], [5.26, 14.17, 41.66], [4.89, 11.46, 40.05], [2.19, 14.37, 39.83], [5.59, 14.32, 38.27], [3.28, 13.99, 37.93], [5.02, 12.69, 36.69], [1.47, 13.47, 36.69], [3.28, 13.99, 35.45], [5.6, 14.32, 35.1], [2.11, 14.33, 33.54], [4.89, 11.51, 33.26], [3.44, 15.18, 31.95], [4.99, 13.54, 31.84], [4.84, 11.38, 30.8], [2.03, 14.28, 30.38], [7.3, 12.6, 43.18], [3.37, 9.68, 42.49], [1.6, 12.9, 41.36], [3.36, 11.66, 41.66], [2.98, 8.95, 40.05], [7.23, 11.86, 39.83], [3.69, 11.81, 38.27], [1.37, 11.48, 37.93], [3.11, 10.18, 36.69], [6.51, 10.96, 36.69], [1.37, 11.48, 35.45], [3.7, 11.82, 35.12], [7.16, 11.8, 33.56], [2.94, 8.99, 33.27], [1.53, 12.65, 31.97], [3.06, 11.04, 32.08], [3.07, 9.14, 30.81], [7.04, 11.52, 30.34], [5.4, 10.09, 43.18], [1.46, 7.17, 42.49], [6.64, 10.39, 41.36], [1.45, 9.15, 41.66], [1.07, 6.44, 40.05], [5.33, 9.35, 39.83], [1.78, 9.3, 38.27], [6.41, 8.97, 37.93], [1.2, 7.67, 36.69], [4.6, 8.45, 36.69], [6.42, 8.97, 35.45], [1.78, 9.29, 35.12], [5.26, 9.28, 33.61], [1.02, 6.46, 33.2], [6.57, 10.11, 32.04], [1.19, 8.54, 31.96], [1.12, 6.6, 30.74], [5.24, 9.16, 30.51], [3.49, 7.58, 43.18], [6.5, 4.66, 42.49], [4.74, 7.88, 41.36], [6.49, 6.64, 41.66], [6.12, 3.92, 40.05], [3.42, 6.84, 39.83], [6.82, 6.79, 38.27], [4.51, 6.46, 37.93], [6.25, 5.16, 36.69], [2.7, 5.94, 36.69], [4.51, 6.46, 35.45], [6.82, 6.78, 35.1], [3.33, 6.78, 33.59], [6.08, 3.97, 33.16], [4.66, 7.63, 32.04], [6.21, 6.0, 31.85], [6.05, 3.91, 30.63], [3.29, 6.85, 30.4], [1.58, 5.07, 43.18], [4.6, 2.14, 42.49], [2.83, 5.37, 41.36], [4.59, 4.13, 41.66], [4.21, 1.41, 40.05], [1.51, 4.32, 39.83], [4.92, 4.28, 38.27], [2.6, 3.95, 37.93], [4.34, 2.65, 36.69], [0.79, 3.43, 36.69], [2.6, 3.95, 35.45], [4.93, 4.28, 35.09], [1.43, 4.28, 33.54], [4.2, 1.48, 33.28], [2.76, 5.14, 31.98], [4.27, 3.48, 31.91], [4.14, 1.34, 30.83], [1.36, 4.21, 30.37], [6.63, 2.56, 43.18], [4.04, 19.72, 42.49], [0.92, 2.86, 41.36], [2.68, 1.62, 41.66], [3.66, 18.99, 40.05], [6.56, 1.81, 39.83], [3.01, 1.77, 38.27], [0.7, 1.44, 37.93], [2.43, 0.14, 36.69], [5.83, 0.92, 36.69], [0.7, 1.44, 35.45], [3.02, 1.77, 35.13], [6.48, 1.78, 33.58], [3.61, 19.01, 33.24], [0.82, 2.6, 31.96], [2.38, 0.99, 32.11], [3.8, 19.23, 30.78], [6.33, 1.65, 30.39]], "largest_force_eV_per_A": 0.017}, "notes_on_the_results": {"warnings": ["The comparison with measurements ranked the pairs of endings by their works of separation less the learned potential's costs of cutting their faces, and wasn't repeated with this ranking."]}, "run_times": ["structure search with the learned potential PET-MAD and D3 (276 atoms): 931 s on 16 vCPUs (AMD EPYC).", "r²SCAN+rVV10 potentials and edges of a bulk crystal in our DFT code (8 atoms): 6 s on 16 vCPUs (AMD EPYC).", "HSE06 band edges of a bulk crystal in our DFT code (8 atoms): 21 s on 16 vCPUs (AMD EPYC).", "r²SCAN+rVV10 relaxation of a slab in our DFT code, 7 runs (132 to 276 atoms): 218 to 1,577 s each on 16 vCPUs (AMD EPYC).", "r²SCAN+rVV10 single point of a slab in our DFT code, 3 runs (276 atoms): 417 to 858 s each on 60 vCPUs (AMD EPYC, Intel Xeon).", "r²SCAN+rVV10 single point of a slab in our DFT code, 4 runs (132 to 144 atoms): 197 to 314 s each on 16 vCPUs (AMD EPYC).", "r²SCAN+rVV10 single points of two or three slabs that differ in their far faces, for the ranking, in our DFT code, 2 runs (18 to 24 atoms): 85 to 110 s each on 16 vCPUs (Intel Xeon).", "HSE06 band edges of MgGeAs₂, at listed points and over the zone, in our DFT code (8 atoms): 18 s on 16 vCPUs (AMD EPYC)."]}